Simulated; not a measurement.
{"formula": "Y3Zn3Sn2", "space_group": "Cmcm", "property": "plasma frequency and Fermi velocity", "method": {"name": "r²SCAN", "program": "The DFT code and BoltzTraP2 26.3.1", "known_error": "In our tests on 28 metals, its plasma frequencies missed the measured ones by 13% in the median and were mostly too high, most of all in the magnets Fe and FeSn, at 1.7 and 2.6 times the measured."}, "notes": ["BoltzTraP2 interpolated the bands from 303 irreducible k-points. The sums over the Fermi surface are at 300 K, without spin–orbit coupling. The plasma frequency is Drude's, unscreened. All electrons are taken to have one mean free path λ, which isn't calculated. Correlations that make electrons heavier are left out.", "These are the figures of the magnetic order that is given, and can change much with that order."], "caution": "The crystal's structure or ground state is in some doubt; see the notes after the results.", "structure": {"cell": {"a": 4.386, "b": 11.027, "c": 15.106}, "sites": [["Y", "4c", 0, 0.1388, 0.25], ["Y", "8f", 0, 0.4217, 0.1125], ["Zn", "4c", 0, 0.8654, 0.25], ["Zn", "8f", 0, 0.1052, 0.0335], ["Sn", "8f", 0, 0.2905, 0.6051]], "relaxed_in": "r²SCAN", "starting_structure": "a guess, made by putting other elements into a known structure and scaling its cell"}, "values": {"plasma_frequency_eV": 2.33, "rms_fermi_velocity_1e5_m_per_s": 3.34, "resistivity_times_mean_free_path_1e-16_ohm_m2": 33.6, "lowest_plasma_frequency_eV": 2.26, "highest_plasma_frequency_eV": 2.38, "resistivity_times_mean_free_path_along_best_axis_1e-16_ohm_m2": 32.0, "resistivity_times_mean_free_path_along_worst_axis_1e-16_ohm_m2": 36.9, "spin_polarisation_of_current_percent": 34}, "ground_state": {"method": "r²SCAN", "program": "dft", "energy_above_hull_meV_per_atom": 77, "magnetic_order": "ferromagnetic", "kind_of_order_is_decided_in_this_method": false}, "notes_on_the_results": {"notes": ["The plasma frequency is 2.38 eV along a, 2.34 along c and 2.26 along b, with a root mean square of 2.33.", "The resistivity times λ is 32.0 × 10⁻¹⁶ Ω m² along c, 32.2 along a and 36.9 along b, with a harmonic mean of 33.6.", "The mean plasma frequency is 1.91 eV for the majority spin and 1.33 eV for the minority spin, which add in squares. In these sums the two spins have 0.28 and 0.15 states per eV and atom, with root-mean-square velocities of 3.38 and 3.25 × 10⁵ m/s. With one relaxation time, the current's spin polarisation is 34%, in favour of the majority spin.", "The remaining notes are on the crystal's structure and ground state.", "The crystal's relaxation moved far from the starting structure.", "The magnetic order is undecided, since the lowest states are too close to rank with confidence. DFT often gives a metal weak moments that the real one lacks, so this one's may not be real."]}, "run_times": {"this_property": ["r²SCAN single point with band energies, 5 runs (16 atoms, 288 k-points, spin-polarised): from 47 s (bands at 60 k-points) to 95 s (bands at 320 k-points) on 16 vCPUs (AMD EPYC), summing to 5.9 min.", "BoltzTraP2, band interpolation and Boltzmann transport, 3 runs (16 atoms): from 4 s (19 bands, 60 irreducible k-points) to 6 s (19 bands, 303 irreducible k-points) on 4 vCPUs (Intel Xeon), summing to 14 s.", "Together these used 95 vCPU-minutes."]}}